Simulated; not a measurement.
{"material": "amorphous Ge₃₅Sb₁₂S₅₃", "family": "chalcogenide glasses", "design": {"Ge": 35, "As": 0, "Sb": 12, "Si": 0, "Ga": 0, "chalcogens": {"S": 100}}, "nominal_atomic_percent": {"Ge": 35, "Sb": 12, "S": 53.0}, "method": "One small cell of this glass, which a learned potential quenched from the melt. r²SCAN-D3 in the DFT code relaxed the atoms without spin, in a cell whose volume the potential had set, and HSE06 was run on the result. A gap lies between a cell's highest filled and lowest empty levels at Γ. The gap without tail states leaves about four orbitals per hundred atoms out of each band. The formation energy is from the elements' crystals, with no correction. The quench is many orders of magnitude faster than any real melt's, and the glass has no hydrogen or pores, so a deposited film may be denser or lighter. This composition may crystallise or unmix when it is really melted. In tests r²SCAN-D3 lowered the potential's resting cells by 20 to 75 meV/atom, so the potential's structures are approximate.", "check_against_measurements": "None of these values has been checked against measurements.", "atoms_in_the_cell": {"Ge": 29, "S": 44, "Sb": 10}, "shows_crystalline_order": false, "formation_energy_ev_per_atom": -0.198, "r2scan_gap_ev": 0.443, "r2scan_gap_without_tail_states_ev": 1.577, "hse06_gap_ev": 0.768, "hse06_gap_without_tail_states_ev": 2.006, "relaxation": {"converged": true, "steps": 13, "energy_change_ev": -1.683, "largest_force_left_ev_per_angstrom": 0.04}, "structure_from_the_learned_potential": {"cubic_cell_side_angstrom": 12.955, "positions_angstrom": {"Ge": [[11.631, 0.645, 12.796], [10.336, 11.113, 2.388], [8.407, 7.961, 2.045], [3.471, 2.664, 6.425], [5.262, 12.284, 2.851], [5.606, 1.48, 4.236], [3.999, 5.185, 12.263], [7.985, 10.172, 8.597], [2.17, 1.123, 1.501], [1.838, 11.593, 11.623], [4.638, 2.503, 9.701], [12.192, 6.942, 3.521], [9.693, 3.513, 5.998], [8.483, 0.776, 8.829], [5.932, 3.643, 12.762], [7.2, 9.954, 3.096], [6.553, 4.573, 7.457], [3.34, 7.016, 1.556], [8.388, 12.44, 11.027], [4.788, 4.943, 4.241], [3.688, 4.92, 9.774], [2.353, 12.911, 8.279], [12.754, 8.576, 1.666], [9.132, 5.284, 12.014], [4.194, 12.776, 11.917], [11.855, 11.653, 9.433], [0.457, 5.863, 10.242], [10.928, 0.241, 6.175], [11.728, 3.683, 12.581]], "S": [[2.415, 5.09, 0.984], [0.546, 3.823, 11.073], [9.092, 1.412, 5.48], [4.526, 0.143, 9.599], [3.205, 1.817, 12.41], [7.574, 4.994, 0.638], [4.658, 7.29, 12.738], [10.885, 0.735, 8.462], [10.283, 0.279, 1.73], [8.725, 4.273, 7.912], [6.687, 8.714, 7.57], [6.712, 11.396, 1.306], [6.68, 2.95, 10.676], [7.369, 10.445, 10.723], [10.581, 11.805, 11.526], [12.33, 10.524, 3.296], [3.995, 9.221, 9.977], [5.363, 10.54, 4.298], [0.58, 12.381, 0.522], [5.597, 2.486, 7.391], [9.818, 9.45, 0.956], [0.826, 0.118, 10.164], [1.963, 5.762, 8.605], [3.411, 1.034, 4.947], [11.523, 6.279, 9.176], [8.837, 11.206, 4.064], [5.507, 5.935, 8.868], [1.075, 7.533, 11.627], [0.527, 7.236, 5.324], [8.409, 6.832, 10.602], [3.051, 4.683, 5.606], [7.858, 12.031, 7.393], [6.578, 5.513, 5.441], [12.723, 1.277, 5.303], [2.022, 2.282, 8.055], [3.274, 12.059, 1.885], [5.027, 3.264, 2.81], [0.639, 10.558, 6.823], [10.038, 9.302, 8.404], [11.034, 5.941, 0.073], [2.109, 8.829, 1.904], [3.433, 8.102, 6.612], [9.867, 3.349, 11.197], [4.674, 6.972, 3.324]], "Sb": [[9.691, 7.37, 4.384], [1.91, 9.257, 5.091], [11.338, 10.474, 5.804], [4.573, 9.963, 7.68], [6.757, 0.706, 12.84], [12.071, 4.282, 3.124], [10.56, 8.055, 10.579], [9.248, 4.65, 3.598], [12.408, 3.618, 5.949], [1.567, 9.304, 9.966]]}}, "structure_relaxed_by_dft": {"cubic_cell_side_angstrom": 12.955, "positions_angstrom": {"Ge": [[11.57, 0.602, 12.488], [10.15, 11.253, 2.249], [8.36, 7.903, 2.119], [3.522, 2.454, 6.388], [5.208, 12.234, 2.815], [5.879, 1.392, 4.129], [3.894, 5.396, 12.277], [8.064, 9.958, 8.499], [2.015, 1.22, 1.529], [1.861, 11.632, 11.679], [4.638, 2.46, 9.752], [12.089, 7.2, 3.529], [9.756, 3.654, 5.974], [8.477, 0.722, 8.683], [5.807, 3.884, 12.789], [7.246, 9.901, 3.146], [6.565, 4.539, 7.408], [3.268, 7.096, 1.615], [8.473, 12.247, 10.845], [4.749, 4.731, 4.064], [3.753, 4.821, 9.836], [2.474, 12.774, 8.328], [12.643, 8.831, 1.621], [9.144, 5.164, 12.057], [4.161, 12.79, 12.186], [11.965, 11.609, 9.313], [0.517, 5.828, 10.271], [10.968, 0.377, 6.158], [11.746, 3.603, 12.783]], "S": [[2.36, 5.157, 0.926], [0.56, 3.857, 11.199], [9.133, 1.522, 5.553], [4.503, 0.23, 9.755], [3.295, 1.886, 12.568], [7.531, 4.917, 0.697], [4.656, 7.403, 12.812], [10.919, 0.668, 8.473], [10.108, 0.341, 1.375], [8.716, 4.45, 7.871], [6.648, 8.585, 7.485], [6.392, 11.031, 1.209], [6.55, 2.697, 11.017], [7.503, 10.233, 10.636], [10.697, 11.588, 11.4], [12.19, 10.838, 3.218], [4.102, 9.644, 10.055], [5.321, 10.445, 4.232], [0.53, 12.366, 0.454], [5.615, 2.46, 7.543], [9.635, 9.517, 0.976], [0.937, 0.129, 10.146], [2.083, 5.607, 8.661], [3.741, 0.777, 5.038], [11.713, 6.375, 9.074], [8.706, 11.484, 3.93], [5.54, 5.843, 8.929], [1.166, 7.554, 11.6], [0.407, 7.571, 5.386], [8.394, 6.748, 10.699], [3.058, 4.434, 5.508], [7.927, 11.844, 7.357], [6.623, 5.103, 5.25], [12.722, 1.464, 5.344], [2.11, 2.118, 8.014], [3.219, 12.144, 1.82], [4.936, 3.081, 2.572], [0.481, 10.995, 6.637], [10.083, 9.065, 8.362], [10.977, 5.973, 0.068], [2.109, 8.911, 1.928], [3.174, 8.387, 6.869], [9.855, 3.217, 11.339], [4.567, 6.85, 3.433]], "Sb": [[9.602, 7.405, 4.506], [1.869, 9.5, 5.118], [11.228, 10.635, 5.632], [4.709, 10.099, 7.638], [6.995, 0.213, 0.027], [12.266, 4.531, 3.33], [10.549, 7.935, 10.612], [9.365, 4.687, 3.599], [12.445, 3.798, 6.12], [1.67, 9.382, 10.002]]}}, "run_times": ["a learned potential's quench at 0.5 K/ps in LAMMPS, 4 melts to a run, 4 runs (400 atoms): 7,122 to 7,160 s each on 4 vCPUs (AMD EPYC).", "a learned potential's quench of 6 small cells in LAMMPS (81 atoms): 266 s on 4 vCPUs (AMD EPYC).", "r²SCAN-D3 relaxation, 6 runs (80 to 83 atoms): 101 to 202 s each on 16 vCPUs (AMD EPYC).", "r²SCAN-D3 single point, 6 runs (80 to 83 atoms): 11 to 12 s each on 16 vCPUs (AMD EPYC).", "HSE06 single point, 6 runs (80 to 83 atoms): 23 to 33 s each on 16 vCPUs (AMD EPYC)."]}